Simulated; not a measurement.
{"formula": "ScZrPd2Sn2", "space_group": "R3m", "property": "Bader charges", "method": {"name": "r²SCAN, with Bader's analysis of the density", "program": "our DFT code", "known_error": "In our tests on over 100 crystals, our DFT code's and VASP's mean charges of an element differed by 0.01 e in the median, and by about 0.3 e at most, in perchlorates, where our DFT code's match a calculation with all the electrons."}, "notes": ["Sites are numbered by element in the order of the structure's list, and are given only where an element's atoms differ by 0.05 e or more.", "A Bader charge is not an oxidation state: in a salt it's usually smaller, and in an alloy it also counts how the atoms share the space.", "Our own script averages the atoms' charges, and gives any maximum of the density on a bond between two like atoms of a non-metal or metalloid to those atoms.", "Electrons between the atoms, as in an electride, count as an atom's unless the density has a maximum there.", "The values leave out spin–orbit coupling."], "structure": {"cell": {"a": 4.499, "c": 22.098}, "sites": [["Sc", "3a", 0, 0, 0], ["Zr", "3a", 0, 0, 0.4977], ["Pd", "3a", 0, 0, 0.1249], ["Pd", "3a", 0, 0, 0.6227], ["Sn", "3a", 0, 0, 0.2492], ["Sn", "3a", 0, 0, 0.7485]], "relaxed_in": "r²SCAN", "starting_structure": "a guess, made by putting other elements into another crystal's structure, and relaxing or resizing it with learned potentials"}, "values": {"mean_charges_e": {"Sc": 1.63, "Zr": 1.68, "Pd": -1.42, "Sn": -0.24}, "charges_of_unlike_sites_e": {"Sn1": -0.18, "Sn2": -0.3}, "mean_basin_volumes_Å3": {"Sc": 11.9, "Zr": 15.5, "Pd": 24.1, "Sn": 26.7}}, "ground_state": {"method": "r²SCAN", "program": "our DFT code", "energy_above_hull_meV_per_atom": 12, "magnetic_order": "none"}, "run_times": {"this_property": ["Our DFT code, r²SCAN single point with Bader charges (6 atoms, 864 k-points): 28 s on 4 vCPUs (AMD EPYC)."]}}